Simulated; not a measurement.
{"formula": "NaAl(CN2)2", "space_group": "Pbcn", "property": "orbital make-up of the electronic states", "method": {"name": "r²SCAN, with Löwdin's projections of the states", "program": "our DFT code", "known_error": "In our tests on 61 crystals, our DFT code and VASP agreed within 0.05 eV on a centre and 1 point on a share nine times in ten, but another choice of orbitals often changes a share by 10 to 60% of itself, and typically moves a centre by 0.1 eV, or by 0.3 for an early metal's d and 0.7 for a metal's p."}, "notes": ["Our DFT code projects the states on free atoms' orbitals, made orthogonal by Löwdin's method, and our own script averages over energy, so counts and shares are approximate.", "A shell's centre is the mean energy of the middle 80% of its filled states, over all its element's atoms, and its marks are the means around their 10% and 90% points. Its count includes its share of the bonds, so a formally empty shell has one too.", "What a shell has below the lowest energy that is counted, as in the 2s bands of N, O and F, is left out, so its count can be short.", "Energies are from the valence-band top, and states are counted down to −12 eV. A shell may have gaps between its marks, so its centre is a mean and needn't be a level. Weight in a distant band can pull a mark far out, and the centre too.", "The shares of the highest filled and the lowest empty state are means over any states that are degenerate with them. Those within 0.3 eV can differ, since a flatter band nearby can outweigh that state.", "The rest of the states lies in shells that aren't named, such as most elements' outer s, or in no orbital, as between the atoms. Most metals' empty p shells aren't projected on, so their neighbours' counts and shares take in part of that weight.", "The remaining notes are on the crystal's structure and ground state.", "The gap in r²SCAN is typically 20 to 30% too narrow, by our tests."], "structure": {"cell": {"a": 9.157, "b": 6.891, "c": 5.513}, "sites": [["Na", "4c", 0, 0.1179, 0.25], ["Al", "4c", 0, 0.6113, 0.25], ["C", "8d", 0.243, 0.3621, 0.0953], ["N", "8d", 0.1138, 0.4084, 0.0622], ["N", "8d", 0.1304, 0.1791, 0.625]], "relaxed_in": "r²SCAN", "starting_structure": "a guess, made by putting other elements into another crystal's structure, and relaxing or resizing it with learned potentials"}, "values": {"filled_shells": {"Al 3p": {"electrons_per_atom": 1.0, "centre_eV": -5.8, "lower_mark_eV": -8.1, "upper_mark_eV": -1.8}, "C 2p": {"electrons_per_atom": 1.9, "centre_eV": -4.83, "lower_mark_eV": -6.3, "upper_mark_eV": -3.5}, "N 2p": {"electrons_per_atom": 4.1, "centre_eV": -3.5, "lower_mark_eV": -7.3, "upper_mark_eV": -0.4}}, "shares_within_0.3_eV_of_the_valence_band_top_percent": {"N 2p": 97, "C 2p": 1, "the rest": 2}, "shares_within_0.3_eV_of_the_conduction_band_bottom_percent": {"C 2p": 47, "N 2p": 27, "Al 3p": 2, "the rest": 25}, "shares_of_the_highest_filled_state_percent": {"N 2p": 98, "the rest": 2}, "shares_of_the_lowest_empty_state_percent": {"C 2p": 48, "N 2p": 26, "the rest": 26}}, "ground_state": {"method": "r²SCAN", "program": "our DFT code", "energy_above_hull_meV_per_atom": 0, "magnetic_order": "none"}, "run_times": {"this_property": ["Our DFT code, r²SCAN single point with density of states (32 atoms, 60 k-points, 480-point k-mesh for the density of states): 66 s on 16 vCPUs (Intel Xeon)."]}}